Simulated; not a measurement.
{"material": "F-43m ZnSe(110) on I4/mmm OsAl₂(001)", "family": "junctions of semiconductors and insulators", "design": {"substrate": "OsAl2", "film": "ZnSe", "fit": 1}, "method": "One abrupt interface between two stoichiometric slabs in vacuum, at 0 K, with the film strained to the substrate. Indices are on the axes of each space group's standard setting. Each crystal was relaxed beforehand in r²SCAN+rVV10 in VASP. The learned potential PET-MAD ranked its faces and endings, and with D3 chose the arrangement, and but for magnetic metals and some other magnets set the film's thinning and inner displacements and each slab's far face, which DFT holds as they are. r²SCAN+rVV10 in our DFT code (PAW, 480 eV, dipole correction) relaxed up to 6 Å on each side of the interface, and the same atoms of each slab alone, for up to three pairs of endings. The values are those of the pair with the highest work of separation less the cost of its two cuts, which is the potential's less what the bare slabs gain in DFT. Band edges are those of the unstrained bulk crystals in HSE06, plus any spin–orbit shift from r²SCAN in VASP, lined up by the atoms' potentials in each slab's middle, and followed to the interface along any field there.", "check_against_measurements": {"summary": "The valence offsets were compared with published measurements on 103 pairs, whatever face was measured, and the conduction offsets on 40, many of them derived from measured gaps. They were 0.91 and 0.93 eV off (root mean square). Half of the valence offsets were within 0.38 eV, but 19 missed by over 1 eV, and the worst by 3.9 eV. Sorted afterwards, those with a face that is said to be made neutral by a partly filled plane, or with a warning of a field, did no better than predicting no change, and those with a gap of over 6 eV were about 1.2 eV off. The work and the dipole are unchecked. About a fifth of the library was added after this comparison: most of its magnets, ordered alloys and semimetals, every crystal of over 24 atoms, and those with Pr, Nd or a noble gas.", "properties": {"valence offset": {"bar": "missed, with a mean error in a change of 0.92 eV, against a bar of 0.35 and 1.76 for predicting no change", "least_change_taken_as_resolved": "0.95 eV"}, "conduction offset": {"bar": "missed, with a mean error in a change of 0.70 eV, against a bar of 0.35 and 1.42 for predicting no change", "least_change_taken_as_resolved": "0.95 eV"}}}, "known_limit": "Our DFT code often warns that a k-mesh, which is shifted off Γ, lacks the crystal's symmetry. For 107 bulk crystals with that warning, the HSE06 gaps were within 0.1 eV of VASP's. Its effect on the slabs is untested.", "warnings": ["Nothing tests how far the two crystals would react in time, or whether this interface could be grown. Other faces, endings or oxygen contents can give very different values."], "caution": "Some of these results are doubtful; see the notes after them.", "substrate": {"formula": "OsAl2", "space_group": "I4/mmm", "lattice_lengths_A": [3.149, 3.149, 8.285], "face": "(001)", "cells_in_the_ending": 1, "outer_planes_before_relaxing": "Al, Os at 1.3 Å, Al at 2.7 Å", "on_the_relaxed_bare_face": "each element's outermost atom lies at a depth of 0.0 Å for Al and 1.3 Å for Os", "hse06_gap_eV": 1.03, "r2scan_rvv10_gap_without_spin_orbit_coupling_eV": 0.5, "spin_orbit_coupling_included": true, "bare_ionisation_energy_eV": 3.92, "bare_electron_affinity_eV": 2.89}, "film": {"formula": "ZnSe", "space_group": "F-43m", "lattice_lengths_A": [5.645, 5.645, 5.645], "face": "(110)", "cells_in_the_ending": 1, "outer_planes_before_relaxing": "ZnSe, ZnSe at 2.0 Å", "on_the_relaxed_bare_face": "each element's outermost atom lies at a depth of 0.0 Å for Se and 0.6 Å for Zn", "note": "The lattice lengths are the unstrained crystal's, and the bare levels the strained film's.", "hse06_gap_eV": 2.34, "r2scan_rvv10_gap_without_spin_orbit_coupling_eV": 1.87, "spin_orbit_coupling_included": true, "bare_ionisation_energy_eV": 6.16, "bare_electron_affinity_eV": 3.82}, "fit": "4 cells of ZnSe(110) on 9 of OsAl₂(001), with [1-11] along [010], in 89.3 Å² and 242 atoms; the film is strained by +2.5% and −3.4% in the plane and +0.3% along its normal", "values": {"valence_offset_eV": -0.69, "conduction_offset_eV": 0.62, "work_of_separation_J_per_m2": 1.21, "shortest_distance_across_A": 2.44, "interface_dipole_eV": 1.55, "alignment": "straddling (type I), with the lower conduction edge in OsAl₂ and the higher valence edge in OsAl₂"}, "standard_errors": {}, "definitions": {"valence_offset_eV": "The film's valence edge less the substrate's.", "conduction_offset_eV": "The film's conduction edge less the substrate's.", "work_of_separation_J_per_m2": "The energy to part the interface into two relaxed slabs, with the film still strained.", "shortest_distance_across_A": "The shortest distance between an atom of the substrate and one of the film.", "interface_dipole_eV": "How far joining raises the film's levels against the substrate's, from where a common vacuum level puts them."}, "search": ["the learned potential PET-MAD, with D3's dispersion, relaxed 32 placings, and has a work of separation of 1.08 J/m² for this one", "OsAl₂ ends, before relaxing and in one cell of its face, in Al, Os at 1.3 Å, Al at 2.7 Å", "ZnSe ends, before relaxing and in one cell of its face, in ZnSe, ZnSe at 2.0 Å"], "other_endings": [], "bonding": "shortest distance across 2.44 Å (Se–Al, the film's atom first); contacts within 1.17 times their covalent radii and 0.7 Å of both atoms' shortest: Se–Al 5.6 per nm² at 2.44–2.65 Å, Zn–Al 5.6 per nm² at 2.49–2.78 Å", "structure": {"cell_A": [[-9.447, 0.0, 0.0], [-3.149, -9.447, 0.0], [0.0, 0.0, 57.6]], "symbols": "Al Os Al Al Os Al Al Os Al Al Os Al Al Os Al Al Os Al Al Os Al Al Os Al Al Os Al Al Os Al Al Os Al Al Os Al Al Os Al Al Os Al Al Os Al Al Os Al Al Os Al Al Os Al Al Os Al Al Os Al Al Os Al Al Os Al Al Os Al Al Os Al Al Os Al Al Os Al Al Os Al Al Os Al Al Os Al Al Os Al Al Os Al Al Os Al Al Os Al Al Os Al Al Os Al Al Os Al Al Os Al Al Os Al Al Os Al Al Os Al Al Os Al Al Os Al Al Os Al Al Os Al Al Os Al Al Os Al Al Os Al Al Os Al Al Os Al Al Os Al Al Os Al Al Os Al Al Os Al Al Os Al Zn Se Zn Se Zn Se Zn Se Zn Se Zn Se Zn Se Zn Se Zn Se Zn Se Zn Se Zn Se Zn Se Zn Se Zn Se Zn Se Zn Se Zn Se Zn Se Zn Se Zn Se Zn Se Zn Se Zn Se Zn Se Zn Se Zn Se Zn Se Zn Se Zn Se Zn Se Zn Se Zn Se Zn Se Zn Se Zn Se Zn Se Zn Se Zn Se Zn Se", "substrate_atoms": 162, "positions_from_the_learned_potential_A": [[-9.44, -6.3, 6.91], [-7.87, -4.72, 8.22], [-9.44, -6.3, 9.54], [-7.87, -4.72, 11.02], [-9.45, -6.3, 12.33], [-7.87, -4.72, 13.66], [-9.45, -6.3, 15.13], [-7.87, -4.72, 16.47], [-9.45, -6.3, 17.81], [-7.87, -4.72, 19.27], [-9.45, -6.3, 20.61], [-7.87, -4.72, 21.95], [-9.45, -6.3, 23.42], [-7.87, -4.72, 24.75], [-9.45, -6.29, 26.05], [-7.89, -4.74, 27.59], [-9.43, -6.29, 29.02], [-7.85, -4.59, 30.26], [-9.44, -3.15, 6.91], [-7.87, -1.57, 8.22], [-9.44, -3.15, 9.54], [-7.87, -1.57, 11.02], [-9.45, -3.15, 12.33], [-7.87, -1.57, 13.66], [-9.45, -3.15, 15.13], [-7.87, -1.57, 16.47], [-9.45, -3.15, 17.81], [-7.87, -1.57, 19.27], [-9.45, -3.15, 20.61], [-7.87, -1.57, 21.95], [-9.45, -3.15, 23.42], [-7.87, -1.57, 24.75], [-9.45, -3.16, 26.08], [-7.88, -1.59, 27.55], [-9.47, -3.16, 28.8], [-7.89, -1.59, 30.24], [-6.29, -6.3, 6.91], [-4.72, -4.72, 8.22], [-6.29, -6.3, 9.54], [-4.72, -4.72, 11.02], [-6.3, -6.3, 12.33], [-4.72, -4.72, 13.66], [-6.3, -6.3, 15.13], [-4.72, -4.72, 16.47], [-6.3, -6.3, 17.81], [-4.72, -4.72, 19.27], [-6.3, -6.3, 20.61], [-4.72, -4.72, 21.95], [-6.3, -6.3, 23.42], [-4.72, -4.72, 24.75], [-6.3, -6.29, 26.08], [-4.72, -4.73, 27.58], [-6.31, -6.28, 28.85], [-4.72, -4.72, 30.28], [-6.29, -3.15, 6.91], [-4.72, -1.57, 8.22], [-6.29, -3.15, 9.54], [-4.72, -1.57, 11.02], [-6.3, -3.15, 12.33], [-4.72, -1.57, 13.66], [-6.3, -3.15, 15.13], [-4.72, -1.57, 16.47], [-6.3, -3.15, 17.81], [-4.72, -1.57, 19.27], [-6.3, -3.15, 20.61], [-4.72, -1.57, 21.95], [-6.3, -3.15, 23.42], [-4.72, -1.57, 24.75], [-6.3, -3.15, 26.07], [-4.71, -1.57, 27.54], [-6.29, -3.13, 28.8], [-4.7, -1.48, 30.24], [-9.44, -9.45, 6.91], [-7.87, -7.87, 8.22], [-9.44, -9.45, 9.54], [-7.87, -7.87, 11.02], [-9.45, -9.45, 12.33], [-7.87, -7.87, 13.66], [-9.45, -9.45, 15.13], [-7.87, -7.87, 16.47], [-9.45, -9.45, 17.81], [-7.87, -7.87, 19.27], [-9.45, -9.45, 20.61], [-7.87, -7.87, 21.95], [-9.45, -9.45, 23.42], [-7.87, -7.87, 24.75], [-9.45, -9.44, 26.08], [-7.89, -7.85, 27.57], [-6.3, -0.02, 28.79], [-7.82, -7.96, 30.19], [-3.14, -6.3, 6.91], [-11.02, -4.72, 8.22], [-3.15, -6.3, 9.54], [-11.02, -4.72, 11.02], [-3.15, -6.3, 12.33], [-11.02, -4.72, 13.66], [-3.15, -6.3, 15.13], [-11.02, -4.72, 16.47], [-3.15, -6.3, 17.81], [-11.02, -4.72, 19.27], [-3.15, -6.3, 20.61], [-11.02, -4.72, 21.95], [-3.15, -6.3, 23.42], [-11.02, -4.72, 24.75], [-3.14, -6.3, 26.08], [-11.01, -4.75, 27.6], [-3.16, -6.31, 28.82], [-1.7, -4.69, 30.3], [-3.14, -3.15, 6.91], [-1.57, -1.57, 8.22], [-3.15, -3.15, 9.54], [-1.57, -1.57, 11.02], [-3.15, -3.15, 12.33], [-1.57, -1.57, 13.66], [-3.15, -3.15, 15.13], [-1.57, -1.57, 16.47], [-3.15, -3.15, 17.81], [-1.57, -1.57, 19.27], [-3.15, -3.15, 20.61], [-1.57, -1.57, 21.95], [-3.15, -3.15, 23.42], [-1.57, -1.57, 24.75], [-3.15, -3.16, 26.08], [-1.58, -1.58, 27.55], [-3.16, -3.14, 28.82], [-1.57, -1.59, 30.25], [-6.29, -9.45, 6.91], [-4.72, -7.87, 8.22], [-6.29, -9.45, 9.54], [-4.72, -7.87, 11.02], [-6.3, -9.45, 12.33], [-4.72, -7.87, 13.66], [-6.3, -9.45, 15.13], [-4.72, -7.87, 16.47], [-6.3, -9.45, 17.81], [-4.72, -7.87, 19.27], [-6.3, -9.45, 20.61], [-4.72, -7.87, 21.95], [-6.3, -9.45, 23.42], [-4.72, -7.87, 24.75], [-6.29, -9.44, 26.07], [-4.72, -7.86, 27.56], [-6.29, -9.44, 28.78], [-4.73, -7.85, 30.26], [-12.59, -9.45, 6.91], [-11.02, -7.87, 8.22], [-12.59, -9.45, 9.54], [-11.02, -7.87, 11.02], [-12.6, -9.45, 12.33], [-11.02, -7.87, 13.66], [-12.6, -9.45, 15.13], [-11.02, -7.87, 16.47], [-12.6, -9.45, 17.81], [-11.02, -7.87, 19.27], [-12.6, -9.45, 20.61], [-11.02, -7.87, 21.95], [-12.6, -9.45, 23.42], [-11.02, -7.87, 24.75], [-12.59, -9.44, 26.08], [-11.01, -7.85, 27.6], [-9.45, -0.02, 28.81], [-11.03, -8.0, 30.26], [-5.76, -6.49, 50.05], [-4.87, -4.39, 50.69], [-2.39, -0.96, 48.62], [-4.81, -8.05, 48.51], [-5.54, -6.83, 46.51], [-7.97, -6.84, 46.56], [-2.39, -0.94, 44.54], [-4.81, -8.04, 44.54], [-5.54, -6.84, 42.54], [-7.96, -6.86, 42.54], [-2.39, -0.94, 40.54], [-4.81, -8.04, 40.54], [-5.54, -6.84, 38.53], [-7.96, -6.86, 38.53], [-2.39, -0.86, 36.61], [-4.84, -7.99, 36.51], [-5.64, -6.8, 34.5], [-8.06, -6.85, 34.26], [-2.13, -1.07, 32.59], [-4.66, -8.09, 32.69], [-2.61, -4.13, 50.05], [-1.72, -2.03, 50.69], [-11.84, -8.04, 48.62], [-11.11, -5.69, 48.51], [-2.4, -4.47, 46.51], [-4.82, -4.48, 46.56], [-11.84, -8.02, 44.54], [-11.11, -5.68, 44.54], [-2.39, -4.48, 42.54], [-4.81, -4.5, 42.54], [-11.84, -8.02, 40.54], [-11.11, -5.68, 40.54], [-2.39, -4.48, 38.53], [-4.81, -4.5, 38.53], [-11.87, -8.04, 36.55], [-11.08, -5.71, 36.57], [-2.44, -4.33, 34.77], [-4.84, -4.51, 34.59], [-11.67, -7.87, 32.66], [-11.17, -5.29, 32.68], [-8.91, -1.76, 50.05], [-11.17, -9.11, 50.69], [-8.69, -5.68, 48.62], [-7.96, -3.32, 48.51], [-8.69, -2.11, 46.51], [-1.67, -2.12, 46.56], [-8.69, -5.66, 44.54], [-7.96, -3.32, 44.54], [-8.69, -2.12, 42.54], [-1.66, -2.13, 42.54], [-8.69, -5.66, 40.54], [-7.96, -3.32, 40.54], [-8.69, -2.12, 38.53], [-1.66, -2.13, 38.53], [-8.67, -5.74, 36.43], [-7.95, -3.37, 36.53], [-8.63, -2.16, 34.54], [-1.58, -2.09, 34.71], [-9.3, -6.63, 31.94], [-7.85, -3.03, 32.34], [-8.91, -8.85, 50.05], [-8.02, -6.75, 50.69], [-5.54, -3.32, 48.62], [-4.81, -0.96, 48.51], [-8.69, -9.19, 46.51], [-11.11, -9.21, 46.56], [-5.54, -3.3, 44.54], [-4.81, -0.95, 44.54], [-8.69, -9.2, 42.54], [-11.11, -9.22, 42.54], [-5.54, -3.3, 40.54], [-4.81, -0.95, 40.54], [-8.69, -9.2, 38.53], [-11.11, -9.22, 38.53], [-5.55, -3.29, 36.56], [-4.79, -0.95, 36.54], [-8.66, -9.2, 34.54], [-11.06, -9.24, 34.59], [-5.4, -3.5, 32.44], [-4.6, -1.17, 32.68]], "relaxed_positions_A": [[-9.44, -6.3, 6.91], [-7.87, -4.72, 8.22], [-9.44, -6.3, 9.54], [-7.87, -4.72, 11.02], [-9.45, -6.3, 12.33], [-7.87, -4.72, 13.66], [-9.45, -6.3, 15.13], [-7.87, -4.72, 16.47], [-9.45, -6.3, 17.81], [-7.87, -4.72, 19.27], [-9.45, -6.3, 20.61], [-7.87, -4.72, 21.95], [-9.45, -6.3, 23.42], [-7.87, -4.72, 24.75], [-9.45, -6.3, 26.1], [-7.87, -4.73, 27.57], [-9.45, -6.29, 28.87], [-7.86, -4.66, 30.26], [-9.44, -3.15, 6.91], [-7.87, -1.57, 8.22], [-9.44, -3.15, 9.54], [-7.87, -1.57, 11.02], [-9.45, -3.15, 12.33], [-7.87, -1.57, 13.66], [-9.45, -3.15, 15.13], [-7.87, -1.57, 16.47], [-9.45, -3.15, 17.81], [-7.87, -1.57, 19.27], [-9.45, -3.15, 20.61], [-7.87, -1.57, 21.95], [-9.45, -3.15, 23.42], [-7.87, -1.57, 24.75], [-9.46, -3.16, 26.1], [-7.89, -1.59, 27.56], [-9.46, -3.17, 28.81], [-7.92, -1.62, 30.28], [-6.29, -6.3, 6.91], [-4.72, -4.72, 8.22], [-6.29, -6.3, 9.54], [-4.72, -4.72, 11.02], [-6.3, -6.3, 12.33], [-4.72, -4.72, 13.66], [-6.3, -6.3, 15.13], [-4.72, -4.72, 16.47], [-6.3, -6.3, 17.81], [-4.72, -4.72, 19.27], [-6.3, -6.3, 20.61], [-4.72, -4.72, 21.95], [-6.3, -6.3, 23.42], [-4.72, -4.72, 24.75], [-6.29, -6.3, 26.1], [-4.72, -4.73, 27.59], [-6.3, -6.28, 28.85], [-4.72, -4.7, 30.31], [-6.29, -3.15, 6.91], [-4.72, -1.57, 8.22], [-6.29, -3.15, 9.54], [-4.72, -1.57, 11.02], [-6.3, -3.15, 12.33], [-4.72, -1.57, 13.66], [-6.3, -3.15, 15.13], [-4.72, -1.57, 16.47], [-6.3, -3.15, 17.81], [-4.72, -1.57, 19.27], [-6.3, -3.15, 20.61], [-4.72, -1.57, 21.95], [-6.3, -3.15, 23.42], [-4.72, -1.57, 24.75], [-6.29, -3.15, 26.1], [-4.7, -1.57, 27.56], [-6.29, -3.12, 28.79], [-4.68, -1.5, 30.28], [-9.44, -9.45, 6.91], [-7.87, -7.87, 8.22], [-9.44, -9.45, 9.54], [-7.87, -7.87, 11.02], [-9.45, -9.45, 12.33], [-7.87, -7.87, 13.66], [-9.45, -9.45, 15.13], [-7.87, -7.87, 16.47], [-9.45, -9.45, 17.81], [-7.87, -7.87, 19.27], [-9.45, -9.45, 20.61], [-7.87, -7.87, 21.95], [-9.45, -9.45, 23.42], [-7.87, -7.87, 24.75], [-9.45, -9.45, 26.1], [-7.88, -7.86, 27.57], [-6.3, -0.04, 28.8], [-7.88, -7.88, 30.22], [-3.14, -6.3, 6.91], [-11.02, -4.72, 8.22], [-3.15, -6.3, 9.54], [-11.02, -4.72, 11.02], [-3.15, -6.3, 12.33], [-11.02, -4.72, 13.66], [-3.15, -6.3, 15.13], [-11.02, -4.72, 16.47], [-3.15, -6.3, 17.81], [-11.02, -4.72, 19.27], [-3.15, -6.3, 20.61], [-11.02, -4.72, 21.95], [-3.15, -6.3, 23.42], [-11.02, -4.72, 24.75], [-3.15, -6.3, 26.11], [-11.03, -4.74, 27.58], [-3.15, -6.3, 28.86], [-1.65, -4.69, 30.3], [-3.14, -3.15, 6.91], [-1.57, -1.57, 8.22], [-3.15, -3.15, 9.54], [-1.57, -1.57, 11.02], [-3.15, -3.15, 12.33], [-1.57, -1.57, 13.66], [-3.15, -3.15, 15.13], [-1.57, -1.57, 16.47], [-3.15, -3.15, 17.81], [-1.57, -1.57, 19.27], [-3.15, -3.15, 20.61], [-1.57, -1.57, 21.95], [-3.15, -3.15, 23.42], [-1.57, -1.57, 24.75], [-3.15, -3.15, 26.1], [-1.58, -1.57, 27.58], [-3.16, -3.14, 28.83], [-1.55, -1.62, 30.29], [-6.29, -9.45, 6.91], [-4.72, -7.87, 8.22], [-6.29, -9.45, 9.54], [-4.72, -7.87, 11.02], [-6.3, -9.45, 12.33], [-4.72, -7.87, 13.66], [-6.3, -9.45, 15.13], [-4.72, -7.87, 16.47], [-6.3, -9.45, 17.81], [-4.72, -7.87, 19.27], [-6.3, -9.45, 20.61], [-4.72, -7.87, 21.95], [-6.3, -9.45, 23.42], [-4.72, -7.87, 24.75], [-6.29, -9.43, 26.1], [-4.71, -7.87, 27.59], [-6.3, -9.42, 28.82], [-4.71, -7.84, 30.29], [-12.59, -9.45, 6.91], [-11.02, -7.87, 8.22], [-12.59, -9.45, 9.54], [-11.02, -7.87, 11.02], [-12.6, -9.45, 12.33], [-11.02, -7.87, 13.66], [-12.6, -9.45, 15.13], [-11.02, -7.87, 16.47], [-12.6, -9.45, 17.81], [-11.02, -7.87, 19.27], [-12.6, -9.45, 20.61], [-11.02, -7.87, 21.95], [-12.6, -9.45, 23.42], [-11.02, -7.87, 24.75], [-12.6, -9.45, 26.1], [-11.03, -7.87, 27.6], [-9.45, -0.02, 28.85], [-10.98, -7.99, 30.28], [-5.75, -6.5, 50.1], [-4.86, -4.4, 50.75], [-2.39, -0.97, 48.67], [-4.8, -8.06, 48.56], [-5.54, -6.84, 46.56], [-7.96, -6.86, 46.61], [-2.38, -0.95, 44.59], [-4.8, -8.05, 44.59], [-5.53, -6.86, 42.59], [-7.95, -6.87, 42.59], [-2.38, -0.95, 40.59], [-4.8, -8.05, 40.59], [-5.53, -6.86, 38.59], [-7.95, -6.87, 38.59], [-2.37, -0.87, 36.64], [-4.83, -8.0, 36.56], [-5.61, -6.82, 34.55], [-8.02, -6.87, 34.38], [-2.18, -1.06, 32.63], [-4.64, -8.09, 32.72], [-2.6, -4.14, 50.1], [-1.71, -2.04, 50.75], [-11.83, -8.06, 48.67], [-11.1, -5.7, 48.56], [-2.39, -4.48, 46.56], [-4.81, -4.5, 46.61], [-11.83, -8.04, 44.59], [-11.1, -5.69, 44.59], [-2.38, -4.49, 42.59], [-4.8, -4.51, 42.59], [-11.83, -8.04, 40.59], [-11.1, -5.69, 40.59], [-2.38, -4.49, 38.59], [-4.8, -4.51, 38.59], [-11.86, -8.04, 36.59], [-11.08, -5.71, 36.61], [-2.42, -4.34, 34.78], [-4.82, -4.52, 34.64], [-11.63, -7.89, 32.69], [-11.1, -5.26, 32.68], [-8.9, -1.78, 50.1], [-11.16, -9.13, 50.75], [-8.68, -5.7, 48.67], [-7.95, -3.34, 48.56], [-8.68, -2.12, 46.56], [-1.66, -2.13, 46.61], [-8.68, -5.67, 44.59], [-7.95, -3.33, 44.59], [-8.68, -2.13, 42.59], [-1.65, -2.15, 42.59], [-8.68, -5.67, 40.59], [-7.95, -3.33, 40.59], [-8.68, -2.13, 38.59], [-1.65, -2.15, 38.59], [-8.66, -5.74, 36.5], [-7.95, -3.37, 36.58], [-8.61, -2.16, 34.57], [-1.56, -2.1, 34.72], [-9.27, -6.79, 32.11], [-7.84, -3.04, 32.37], [-8.9, -8.86, 50.1], [-8.01, -6.77, 50.75], [-5.53, -3.33, 48.67], [-4.8, -0.98, 48.56], [-8.68, -9.21, 46.56], [-11.11, -9.22, 46.61], [-5.53, -3.31, 44.59], [-4.8, -0.97, 44.59], [-8.68, -9.22, 42.59], [-11.1, -9.23, 42.59], [-5.53, -3.31, 40.59], [-4.8, -0.97, 40.59], [-8.68, -9.22, 38.59], [-11.1, -9.23, 38.59], [-5.54, -3.29, 36.61], [-4.78, -0.97, 36.6], [-8.64, -9.21, 34.61], [-11.05, -9.25, 34.64], [-5.38, -3.53, 32.49], [-4.64, -1.15, 32.72]], "largest_force_eV_per_A": 0.029}, "notes_on_the_results": {"warnings": ["The slab of OsAl₂ carries a field, by which its levels are put 0.23 eV higher at the interface than in its middle. The values are less sure for that.", "Alone, the slab of OsAl₂ has states deep in its gap, as a face that isn't fully reconstructed does. Its bare levels, the dipole and the work may therefore be far from a real surface's, and so may the line-up where the crystals hardly bond.", "The joined cell has next to no gap in r²SCAN, so the offsets depend on how the states there are filled.", "The joined cell has rearranged, moving an atom of Zn in ZnSe by 1.3 Å, and another search could end elsewhere."]}, "run_times": ["structure search with the learned potential PET-MAD and D3 (242 atoms): 304 s on 16 vCPUs (AMD EPYC).", "r²SCAN+rVV10 potentials and edges of a bulk crystal in our DFT code, 2 runs (2 to 3 atoms): 3 to 5 s each on 16 vCPUs (AMD EPYC, Intel Xeon).", "HSE06 band edges of a bulk crystal in our DFT code, 2 runs (2 to 3 atoms): 5 to 6 s each on 16 vCPUs (AMD EPYC).", "r²SCAN+rVV10 relaxation of a slab in our DFT code, 3 runs (80 to 242 atoms): 42 to 871 s each on 16 vCPUs (Intel Xeon).", "r²SCAN+rVV10 single point of a slab in our DFT code, 3 runs (80 to 242 atoms): 50 to 590 s each on 16 vCPUs (Intel Xeon)."]}